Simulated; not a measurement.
{"formula": "Fr4Br3Cl", "space_group": "Pm-3m", "property": "orbital make-up of the electronic states", "method": {"name": "r²SCAN+rVV10, with Löwdin's projections of the states", "program": "our DFT code", "known_error": "In our tests on 61 crystals, our DFT code and VASP agreed within 0.05 eV on a centre and 1 point on a share nine times in ten, but another choice of orbitals often changes a share by 10 to 60% of itself, and typically moves a centre by 0.1 eV, or by 0.3 for an early metal's d and 0.7 for a metal's p."}, "notes": ["Our DFT code projects the states on free atoms' orbitals, made orthogonal by Löwdin's method, and our own script averages over energy, so counts and shares are approximate.", "A shell's centre is the mean energy of the middle 80% of its filled states, over all its element's atoms, and its marks are the means around their 10% and 90% points. Its count includes its share of the bonds, so a formally empty shell has one too.", "Energies are from the valence-band top, and states are counted down to −17 eV. A shell may have gaps between its marks, so its centre is a mean and needn't be a level. Weight in a distant band can pull a mark far out, and the centre too.", "The shares of the highest filled and the lowest empty state are means over any states that are degenerate with them. Those within 0.3 eV can differ, since a flatter band nearby can outweigh that state.", "These states are calculated without spin–orbit coupling, which would split Br 4p.", "The remaining notes are on the crystal's structure and ground state.", "Nearly all the compounds of Fr from which the hull is built are copies of like elements' compounds, so a missing competing phase is likelier than usual.", "The gap of a halide in r²SCAN+rVV10 is typically 25 to 35% too narrow, by our tests.", "With spin–orbit coupling a gap in r²SCAN+rVV10 is usually too narrow, so it needn't be nearer the real one than the gap without."], "caution": "Some of these results are doubtful; see the notes after them.", "values": {"filled_shells": {"Br 4p": {"electrons_per_atom": 5.8, "centre_eV": -0.33, "lower_mark_eV": -0.9, "upper_mark_eV": -0.1}, "Cl 3p": {"electrons_per_atom": 5.8, "centre_eV": -0.43, "lower_mark_eV": -0.7, "upper_mark_eV": -0.2}}, "shares_within_0.3_eV_of_the_valence_band_top_percent": {"Br 4p": 79, "Cl 3p": 15, "the rest": 6}, "shares_within_0.3_eV_of_the_conduction_band_bottom_percent": {"Br 4p": 1, "the rest": 98}, "shares_of_the_highest_filled_state_percent": {"Br 4p": 90, "Cl 3p": 1, "the rest": 9}, "shares_of_the_lowest_empty_state_percent": {"the rest": 100}}, "structure": {"cell": {"a": 7.303}, "sites": [["Fr", "1a", 0, 0, 0], ["Fr", "3c", 0, 0.5, 0.5], ["Br", "3d", 0.5, 0, 0], ["Cl", "1b", 0.5, 0.5, 0.5]], "relaxed_in": "r²SCAN+rVV10", "starting_structure": "a guess, made by putting other elements into another crystal's structure, with its cell estimated from like compounds, by learned potentials and a fit to DFT's volumes"}, "ground_state": {"method": "r²SCAN+rVV10", "program": "our DFT code", "energy_above_hull_meV_per_atom": 59, "magnetic_order": "none"}, "notes_on_the_results": {"notes": ["The rest of the states lies in shells that aren't named, such as most elements' outer s, or in no orbital, as between the atoms. At the conduction-band bottom it is so large that the named shells are a poor description. Most metals' empty p shells aren't projected on, so their neighbours' counts and shares take in part of that weight."]}, "run_times": {"this_property": ["Our DFT code, r²SCAN+rVV10 single point with density of states (8 atoms, 4×4×4 k-mesh, 8×8×8 k-mesh for the density of states): 17 s on 16 vCPUs (Intel Xeon)."]}}